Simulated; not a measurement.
{"formula": "Hf3Pd12Ag", "space_group": "P4/mmm", "property": "orbital make-up of the electronic states", "method": {"name": "r²SCAN, with Löwdin's projections of the states", "program": "our DFT code", "known_error": "In our tests on 61 crystals, our DFT code and VASP agreed within 0.05 eV on a centre and 1 point on a share nine times in ten, but another choice of orbitals often changes a share by 10 to 60% of itself, and typically moves a centre by 0.1 eV, or by 0.3 for an early metal's d and 0.7 for a metal's p."}, "notes": ["Our DFT code projects the states on free atoms' orbitals, made orthogonal by Löwdin's method, and our own script averages over energy, so counts and shares are approximate.", "A shell's centre is the mean energy of the middle 80% of its filled states, over all its element's atoms, and its marks are the means around their 10% and 90% points. Its count includes its share of the bonds, so a formally empty shell has one too.", "Energies are from the Fermi level, and states are counted down to −12 eV, or −17 for Hf 5d. A shell may have gaps between its marks, so its centre is a mean and needn't be a level. Weight in a distant band can pull a mark far out, and the centre too.", "Densities of states are of both spins, and are converged to about 5%, except beside narrow peaks and in dips. Those at the Fermi level are averaged over about 0.1 eV, so beside a steep edge they take in its tail.", "The rest of the states lies in shells that aren't named, such as most elements' outer s, or in no orbital, as between the atoms. Most metals' empty p shells aren't projected on, so their neighbours' counts and shares take in part of that weight.", "These states are calculated without spin–orbit coupling, which would split Hf 5d."], "values": {"filled_shells": {"Hf 5d": {"electrons_per_atom": 2.7, "centre_eV": -3.25, "lower_mark_eV": -5.2, "upper_mark_eV": -0.8}, "Pd 4d": {"electrons_per_atom": 9.3, "centre_eV": -2.94, "lower_mark_eV": -4.9, "upper_mark_eV": -1.0}, "Ag 4d": {"electrons_per_atom": 9.8, "centre_eV": -4.11, "lower_mark_eV": -5.1, "upper_mark_eV": -1.9}}, "states_at_the_fermi_level_per_eV_per_atom": 0.28, "mean_states_per_eV_per_atom_in_ranges_from_the_fermi_level": {"−1.5 to 0 eV": 1.01, "−0.3 to 0 eV": 0.57, "0 to 0.3 eV": 0.21, "0 to 1.5 eV": 0.18}, "shares_at_the_fermi_level_percent": {"Pd 4d": 55, "Hf 5d": 16, "Ag 4d": 2, "the rest": 27}, "states_at_the_fermi_level_per_eV_per_atom_of_its_element": {"Hf 5d": 0.23, "Pd 4d": 0.2, "Ag 4d": 0.11}}, "structure": {"cell": {"a": 3.973, "c": 15.956}, "sites": [["Hf", "1a", 0, 0, 0], ["Hf", "2g", 0, 0, 0.254], ["Pd", "1c", 0.5, 0.5, 0], ["Pd", "1d", 0.5, 0.5, 0.5], ["Pd", "2h", 0.5, 0.5, 0.2474], ["Pd", "4i", 0, 0.5, 0.1239], ["Pd", "4i", 0, 0.5, 0.3714], ["Ag", "1b", 0, 0, 0.5]], "relaxed_in": "r²SCAN", "starting_structure": "a guess, made by putting other elements into another crystal's structure, and relaxing or resizing it with learned potentials"}, "ground_state": {"method": "r²SCAN", "program": "our DFT code", "energy_above_hull_meV_per_atom": 0, "magnetic_order": "none"}, "notes_on_the_results": {"notes": ["Within 1.5 eV of the Fermi level the density of states, per eV and atom and averaged over about 0.1 eV, is highest (1.40) at the lower end of that range. Within 1.5 eV of the Fermi level it is lowest (0.074) at +1.00 eV."]}, "run_times": {"this_property": ["Our DFT code, r²SCAN single point with density of states (16 atoms, 243 k-points, 1,445-point k-mesh for the density of states): 87 s on 16 vCPUs (Intel Xeon)."]}}